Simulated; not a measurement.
{"series": "Wet etching by H₃O⁺ (hydrolysis), with 3 further water molecules: Cd(OH)(H₂O)₂ bound to a chalcogen", "what_changes": "the group that leaves", "about": "These values are gathered from the members' own records, and the series may have further members that aren't given here. A pair of members is compared in the methods that have both. The methods disagree on it if two put it in opposite orders, each by more than any stated margin, and it's otherwise too close to tell if one is within that margin. Signs are counted likewise. A percentage is null where the mean size is within the margin. Agreement between methods doesn't show that they're right.", "quantities": [{"quantity": "the free-energy barrier at 25 °C, in kJ/mol, as the largest rise from the separate reactants, their complex or an intermediate", "methods_and_checks": ["Each cluster is a free molecule, whose name gives the bond that breaks after a dash, or as atoms 1 and 2 of its SMILES, and one step's rate isn't a film's etch rate. The functionals' values are def2-TZVPD single points by PySCF 2.15.1, in SMD water unless another continuum is named, on B3LYP-D4's structures, which a learned potential proposed, and with B3LYP-D4's vibrations. Any CCSD(T) is Psi4 1.11's DLPNO, with MP2's correction to the basis limit and ωB97M-V's solvation. The separate reactants are the cluster alone, and the etchant with its waters, each at 1 mol/L but for water, which is pure. Every method's barrier is along the path whose top is the lowest found by ωB97M-V, though it may start from a minimum beside that path, and every method's highest free energy is on that same path, which needn't be the lowest by the other methods. These calculations missed their check against measurements. ωB97M-V's barriers are 13 kJ/mol (17%) off on average for molecules in water, and order 49 of 53 clearly different pairs rightly, but its differences are about as far off as the measured ones are large. Against films' etch rates it's 27 kJ/mol (30%) off for Si, Ge and their compounds, and 44 (54%) too low for metals' oxides. It orders only 24 of 35 clear pairs of films rightly, and wrongly makes nitride faster than silica in dilute HF, and Ge slower than Si in H₂O₂.", "A metal starts with at most four neighbours here, fewer than it has in many solids, and so may react far more easily than its film. Its levels include its uptake of water, which is taken to be fast, so they aren't like for like with a nonmetal's. It can take up only the case's own few waters, which it shares with any second metal, so it may still have too few.", "Water's own path also runs in such a bath, so a barrier above water's doesn't mean that this etchant slows the step."], "members": [{"member": "Cd(OH)(H₂O)₂–SH", "note": "Hydrolysis.", "ωB97M-V": 53.2, "PBE0-D3(BJ)": 56.8, "r²SCAN-D4": 52.3, "LC-ωPBE-D3(BJ)": 55.4, "ωB97M-V in C-PCM": 52.5}, {"member": "Cd(OH)(H₂O)₂–SeH", "note": "Hydrolysis. Its record lists a doubt.", "ωB97M-V": 48.8, "PBE0-D3(BJ)": 51.4, "r²SCAN-D4": 48.7, "LC-ωPBE-D3(BJ)": 48.9, "ωB97M-V in C-PCM": 53.9}, {"member": "Cd(OH)(H₂O)₂–TeH", "note": "Hydrolysis. Its record lists a doubt.", "ωB97M-V": 46.6, "PBE0-D3(BJ)": 64.1, "r²SCAN-D4": 52.2, "LC-ωPBE-D3(BJ)": 49.3, "ωB97M-V in C-PCM": 42.3}], "agreement": {"margin": 4.0, "all methods": {"on_each_member's_sign": {"agree": 3, "disagree": 0}, "on_each_pair's_order": {"agree": 0, "disagree": 2, "too_close_to_tell": 1}}, "PBE0-D3(BJ) against ωB97M-V": {"on_each_member's_sign": {"agree": 3, "disagree": 0}, "on_each_pair's_order": {"agree": 1, "disagree": 1, "too_close_to_tell": 1}, "mean_difference": 7.9, "mean_absolute_difference_as_percent_of_the_mean_size": 15.9, "mean_absolute_difference_in_changes_between_members_as_percent_of_their_mean_size": 225.8}, "r²SCAN-D4 against ωB97M-V": {"on_each_member's_sign": {"agree": 3, "disagree": 0}, "on_each_pair's_order": {"agree": 0, "disagree": 0, "too_close_to_tell": 3}, "mean_difference": 1.53, "mean_absolute_difference_as_percent_of_the_mean_size": 4.4, "mean_absolute_difference_in_changes_between_members_as_percent_of_their_mean_size": 98.5}, "LC-ωPBE-D3(BJ) against ωB97M-V": {"on_each_member's_sign": {"agree": 3, "disagree": 0}, "on_each_pair's_order": {"agree": 2, "disagree": 0, "too_close_to_tell": 1}, "mean_difference": 1.67, "mean_absolute_difference_as_percent_of_the_mean_size": 3.4, "mean_absolute_difference_in_changes_between_members_as_percent_of_their_mean_size": 39.4}, "ωB97M-V in C-PCM against ωB97M-V": {"on_each_member's_sign": {"agree": 3, "disagree": 0}, "on_each_pair's_order": {"agree": 1, "disagree": 0, "too_close_to_tell": 2}, "mean_difference": 0.0333, "mean_absolute_difference_as_percent_of_the_mean_size": 6.8, "mean_absolute_difference_in_changes_between_members_as_percent_of_their_mean_size": 142.4}}}, {"quantity": "the path's highest free energy above the separate reactants at 25 °C, in kJ/mol", "methods_and_checks": ["Each cluster is a free molecule, whose name gives the bond that breaks after a dash, or as atoms 1 and 2 of its SMILES, and one step's rate isn't a film's etch rate. The functionals' values are def2-TZVPD single points by PySCF 2.15.1, in SMD water unless another continuum is named, on B3LYP-D4's structures, which a learned potential proposed, and with B3LYP-D4's vibrations. Any CCSD(T) is Psi4 1.11's DLPNO, with MP2's correction to the basis limit and ωB97M-V's solvation. The separate reactants are the cluster alone, and the etchant with its waters, each at 1 mol/L but for water, which is pure. Every method's barrier is along the path whose top is the lowest found by ωB97M-V, though it may start from a minimum beside that path, and every method's highest free energy is on that same path, which needn't be the lowest by the other methods. These calculations missed their check against measurements. ωB97M-V's barriers are 13 kJ/mol (17%) off on average for molecules in water, and order 49 of 53 clearly different pairs rightly, but its differences are about as far off as the measured ones are large. Against films' etch rates it's 27 kJ/mol (30%) off for Si, Ge and their compounds, and 44 (54%) too low for metals' oxides. It orders only 24 of 35 clear pairs of films rightly, and wrongly makes nitride faster than silica in dilute HF, and Ge slower than Si in H₂O₂.", "A metal starts with at most four neighbours here, fewer than it has in many solids, and so may react far more easily than its film. Its levels include its uptake of water, which is taken to be fast, so they aren't like for like with a nonmetal's. It can take up only the case's own few waters, which it shares with any second metal, so it may still have too few.", "Water's own path also runs in such a bath, so a barrier above water's doesn't mean that this etchant slows the step."], "members": [{"member": "Cd(OH)(H₂O)₂–SH", "ωB97M-V": 1.5, "PBE0-D3(BJ)": 14.8, "r²SCAN-D4": 3.6, "LC-ωPBE-D3(BJ)": 11.7, "ωB97M-V in C-PCM": -14.5}, {"member": "Cd(OH)(H₂O)₂–SeH", "ωB97M-V": -7.8, "PBE0-D3(BJ)": 6.6, "r²SCAN-D4": -3.7, "LC-ωPBE-D3(BJ)": 2.2, "ωB97M-V in C-PCM": -18.4}, {"member": "Cd(OH)(H₂O)₂–TeH", "ωB97M-V": -1.4, "PBE0-D3(BJ)": 13.6, "r²SCAN-D4": 4.8, "LC-ωPBE-D3(BJ)": 7.7, "ωB97M-V in C-PCM": -11.6}], "agreement": {"margin": 4.0, "all methods": {"on_each_member's_sign": {"agree": 0, "disagree": 3}, "on_each_pair's_order": {"agree": 1, "disagree": 0, "too_close_to_tell": 2}}, "PBE0-D3(BJ) against ωB97M-V": {"on_each_member's_sign": {"agree": 0, "disagree": 1, "too_close_to_tell": 2}, "on_each_pair's_order": {"agree": 2, "disagree": 0, "too_close_to_tell": 1}, "mean_difference": 14.2, "mean_absolute_difference_as_percent_of_the_mean_size": null, "mean_absolute_difference_in_changes_between_members_as_percent_of_their_mean_size": 18.3}, "r²SCAN-D4 against ωB97M-V": {"on_each_member's_sign": {"agree": 0, "disagree": 0, "too_close_to_tell": 3}, "on_each_pair's_order": {"agree": 2, "disagree": 0, "too_close_to_tell": 1}, "mean_difference": 4.13, "mean_absolute_difference_as_percent_of_the_mean_size": null, "mean_absolute_difference_in_changes_between_members_as_percent_of_their_mean_size": 44.1}, "LC-ωPBE-D3(BJ) against ωB97M-V": {"on_each_member's_sign": {"agree": 0, "disagree": 0, "too_close_to_tell": 3}, "on_each_pair's_order": {"agree": 2, "disagree": 0, "too_close_to_tell": 1}, "mean_difference": 9.77, "mean_absolute_difference_as_percent_of_the_mean_size": null, "mean_absolute_difference_in_changes_between_members_as_percent_of_their_mean_size": 11.8}, "ωB97M-V in C-PCM against ωB97M-V": {"on_each_member's_sign": {"agree": 1, "disagree": 0, "too_close_to_tell": 2}, "on_each_pair's_order": {"agree": 1, "disagree": 0, "too_close_to_tell": 2}, "mean_difference": -12.3, "mean_absolute_difference_as_percent_of_the_mean_size": null, "mean_absolute_difference_in_changes_between_members_as_percent_of_their_mean_size": 62.4}}}]}